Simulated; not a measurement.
{"material": "P6₃/mmc Mg(10-11) on R-3c InBO₃(10-14)", "family": "metals on semiconductors and insulators", "design": {"substrate": "InBO3", "film": "Mg", "fit": 1}, "method": "One abrupt interface between two stoichiometric slabs in vacuum, at 0 K, with the film strained to the substrate. Each crystal was relaxed beforehand in r²SCAN+rVV10 in VASP. The learned potential PET-MAD ranked its faces and endings, and with D3 chose the arrangement, and but for a ferromagnet set the film's thinning and inner displacements and each slab's far face, which DFT holds as they are. r²SCAN+rVV10 in our DFT code (PAW, 480 eV, dipole correction) relaxed up to 6 Å on each side of the interface, and the same atoms of each slab alone, for up to three pairs of endings. The values are those of the pair with the highest work of separation less what its two cuts cost in the potential. Band edges are those of the unstrained bulk crystals in HSE06, plus any spin–orbit shift from r²SCAN in VASP, lined up by the atoms' potentials in each slab's middle, and followed to the interface along any field there.", "check_against_measurements": {"summary": "The barriers were compared with published measurements on 249 pairs, whatever face was measured and with a pair's two barriers related by its measured gap, and were 0.45 eV off for electrons and 0.53 for holes (root mean square), with the largest misses on wide gaps. Their differences between two substrates under one metal beat predicting none, though for electrons only narrowly without the gaps of over 5 eV, but those between two metals on one substrate didn't: they were 0.44 eV off against 0.38, though 70% of those measured at 0.2 eV or more had the right sign. The works were compared with those of 62 pairs, mostly from liquid drops on ceramics or glass and then raised by 28% (the median by which the solid metals' calculated surface energies exceed their liquids' measured surface tensions), and were 0.76 J/m² too high on average, most of all on nitrides, SiC and diamond, and their differences were worse than predicting none (1.04 against 0.54 J/m²). The dipole is unchecked. Where two metals' barriers were calculated to differ by 0.65 eV or more, the measured difference was typically a third of that, so a ranking of metals is the calculation's, and may not hold in real contacts. The 25 electron barriers that were calculated at 0.6 eV or less, with 1.5 eV or more for holes, were 0.5 eV too low on average. About a fifth of the library was added after this comparison: most of its magnets, ordered alloys and semimetals, every crystal of over 24 atoms, and those with Pr, Nd or a noble gas. Eleven electron barriers with those metals, seven of them Cr's, were then 0.77 eV off, or 0.43 without Cr on BN, which was 2.2 eV too low. Three more were stopped unfinished.", "properties": {"electron barrier": {"bar": "missed, with an error in a change of substrate of 0.63 eV, against a bar of 0.40 and 1.31 for predicting no change", "least_change_taken_as_resolved": "0.65 eV"}, "hole barrier": {"bar": "missed, with an error in a change of substrate of 0.80 eV, against a bar of 0.40 and 1.71 for predicting no change", "least_change_taken_as_resolved": "0.8 eV"}}, "failed": {"a barrier's change between two metals on one substrate": "an error of 0.44 eV, against a bar of 0.40 and 0.38 for predicting no change", "work of separation": "an error in a change of 1.04 J/m², against a bar of 0.45 and 0.54 for predicting no change"}}, "known_limit": "Against measurements of liquid metals on crystals with a gap, this method's works of separation did worse than predicting no change. They are those of ideal, clean faces, and can be many times the measured ones, above all on diamond, SiC and nitrides. Our DFT code often warns that a k-mesh, which is shifted off Γ, lacks the crystal's symmetry. For 107 bulk crystals with that warning, the HSE06 gaps were within 0.1 eV of VASP's. Its effect on the slabs is untested.", "warnings": ["Nothing tests whether the two crystals would react, or whether this interface could be grown. Other faces, endings or oxygen contents can give very different values."], "caution": "Some of these results are doubtful; see the notes after them.", "substrate": {"formula": "InBO3", "space_group": "R-3c", "lattice_lengths_A": [4.84, 4.84, 15.442], "face": "(10-14)", "cells_in_the_ending": 1, "outer_planes_before_relaxing": "O₂, In₂B₂O₂ at 0.8 Å, O₂ at 1.6 Å, O₂ at 2.8 Å", "hse06_gap_eV": 4.76, "spin_orbit_coupling_included": true, "bare_ionisation_energy_eV": 8.5, "bare_electron_affinity_eV": 3.74}, "film": {"formula": "Mg", "space_group": "P6_3/mmc", "lattice_lengths_A": [3.142, 3.142, 5.236], "face": "(10-11)", "cells_in_the_ending": 1, "outer_planes_before_relaxing": "Mg, Mg at 0.4 Å, Mg at 2.4 Å, Mg at 2.8 Å", "bare_work_function_eV": 3.88}, "fit": "4 cells of Mg(10-11) on 2 of InBO₃(10-14), with [01-1-1] along [20-2-1], in 73.5 Å² and 180 atoms; the film is strained by +1.4% and −2.2% in the plane and +0.3% along its normal", "values": {"electron_barrier_eV": 0.52, "hole_barrier_eV": 4.24, "work_of_separation_J_per_m2": 1.88, "shortest_distance_across_A": 1.94, "interface_dipole_eV": -0.39}, "standard_errors": {}, "definitions": {"electron_barrier_eV": "The substrate's conduction edge less the Fermi level.", "hole_barrier_eV": "The Fermi level less the substrate's valence edge.", "work_of_separation_J_per_m2": "The energy to part the interface into two relaxed slabs, with the film still strained.", "shortest_distance_across_A": "The shortest distance between an atom of the substrate and one of the film.", "interface_dipole_eV": "How far joining raises the film's levels against the substrate's, from where a common vacuum level puts them."}, "search": ["the learned potential PET-MAD, with D3's dispersion, relaxed 32 placings, and has a work of separation of 1.97 J/m² for this one", "InBO₃ ends, before relaxing and in one cell of its face, in O₂, In₂B₂O₂ at 0.8 Å, O₂ at 1.6 Å, O₂ at 2.8 Å", "Mg ends, before relaxing and in one cell of its face, in Mg, Mg at 0.4 Å, Mg at 2.4 Å, Mg at 2.8 Å"], "other_endings": [], "bonding": "shortest distance across 1.94 Å (Mg–O, the film's atom first); contacts within 1.17 times their covalent radii and 0.7 Å of both atoms' shortest: Mg–O 16.3 per nm² at 1.94–2.17 Å, Mg–B 1.4 per nm² at 2.52 Å, Mg–In 1.4 per nm² at 3.08 Å", "structure": {"cell_A": [[0.0, 7.598, 0.0], [-9.679, 0.0, 0.0], [0.0, 0.0, 44.8]], "symbols": "O O In In B B O O O O O O In In B B O O O O O O In In B B O O O O O O In In B B O O O O O O In In B B O O O O O O In In B B O O O O O O In In B B O O O O O O In In B B O O O O O O In In B B O O O O O O In In B B O O O O O O In In B B O O O O O O In In B B O O O O O O In In B B O O O O O O In In B B O O O O Mg Mg Mg Mg Mg Mg Mg Mg Mg Mg Mg Mg Mg Mg Mg Mg Mg Mg Mg Mg Mg Mg Mg Mg Mg Mg Mg Mg Mg Mg Mg Mg Mg Mg Mg Mg Mg Mg Mg Mg", "substrate_atoms": 140, "positions_from_the_learned_potential_A": [[-3.19, 5.25, 7.24], [-1.65, 1.44, 7.24], [-4.9, 0.48, 8.12], [-4.79, 4.28, 8.12], [-2.36, 2.33, 7.96], [-2.48, 6.13, 7.96], [-3.76, 2.35, 7.93], [-1.09, 6.15, 7.93], [-1.72, 3.27, 8.79], [-3.13, 7.07, 8.8], [-0.7, 0.77, 10.14], [-4.15, 4.57, 10.14], [-2.4, 3.56, 10.87], [-2.44, 7.36, 10.87], [-4.84, 5.47, 10.91], [-4.84, 1.67, 10.91], [-1.38, 5.47, 10.87], [-3.46, 1.68, 10.87], [-4.16, 6.36, 11.7], [-0.68, 2.56, 11.7], [-3.11, 3.89, 12.91], [-1.73, 0.09, 12.91], [-4.84, 6.66, 13.72], [-4.84, 2.86, 13.72], [-2.42, 0.96, 13.72], [-2.42, 4.76, 13.72], [-3.8, 0.96, 13.72], [-1.04, 4.76, 13.72], [-1.73, 1.84, 14.53], [-3.11, 5.64, 14.53], [-0.69, 6.97, 15.75], [-4.15, 3.17, 15.75], [-2.42, 2.15, 16.56], [-2.42, 5.95, 16.56], [-4.84, 4.05, 16.56], [-4.84, 0.25, 16.56], [-1.38, 4.05, 16.56], [-3.46, 0.25, 16.56], [-4.15, 4.93, 17.37], [-0.69, 1.13, 17.37], [-3.11, 2.45, 18.59], [-1.73, 6.25, 18.59], [-4.84, 5.23, 19.4], [-4.84, 1.43, 19.4], [-2.42, 7.13, 19.4], [-2.42, 3.33, 19.4], [-3.8, 7.13, 19.4], [-1.04, 3.33, 19.4], [-1.73, 0.41, 20.21], [-3.11, 4.21, 20.21], [-0.66, 5.56, 21.48], [-4.17, 1.76, 21.47], [-2.41, 0.75, 22.21], [-2.43, 4.56, 22.18], [-4.82, 2.64, 22.29], [-4.82, 6.44, 22.23], [-1.35, 2.65, 22.23], [-3.45, 6.44, 22.31], [-4.12, 3.55, 23.06], [-0.69, 7.32, 23.11], [-3.06, 1.02, 24.24], [-1.75, 4.8, 24.25], [-0.0, 3.71, 24.76], [-4.83, 7.47, 25.03], [-2.35, 5.04, 25.44], [-2.45, 1.73, 25.23], [-3.59, 5.54, 25.65], [-1.11, 2.01, 25.12], [-1.62, 4.74, 26.62], [-3.09, 2.08, 26.39], [-8.03, 5.25, 7.24], [-6.49, 1.44, 7.24], [-0.06, 0.48, 8.12], [-9.63, 4.28, 8.12], [-7.2, 2.33, 7.96], [-7.32, 6.13, 7.96], [-8.6, 2.35, 7.93], [-5.92, 6.15, 7.93], [-6.55, 3.27, 8.79], [-7.97, 7.07, 8.8], [-5.54, 0.77, 10.14], [-8.98, 4.57, 10.14], [-7.24, 3.56, 10.87], [-7.28, 7.36, 10.87], [-0.0, 5.47, 10.91], [-9.68, 1.67, 10.91], [-6.22, 5.47, 10.87], [-8.3, 1.68, 10.87], [-9.0, 6.36, 11.7], [-5.52, 2.56, 11.7], [-7.95, 3.89, 12.91], [-6.57, 0.09, 12.91], [-9.68, 6.66, 13.72], [-9.68, 2.86, 13.72], [-7.26, 0.96, 13.72], [-7.26, 4.76, 13.72], [-8.64, 0.96, 13.72], [-5.88, 4.76, 13.72], [-6.57, 1.84, 14.53], [-7.95, 5.64, 14.53], [-5.53, 6.97, 15.75], [-8.99, 3.17, 15.75], [-7.26, 2.15, 16.56], [-7.26, 5.95, 16.56], [-9.68, 4.05, 16.56], [-9.68, 0.25, 16.56], [-6.22, 4.05, 16.56], [-8.3, 0.25, 16.56], [-8.99, 4.93, 17.37], [-5.53, 1.13, 17.37], [-7.95, 2.45, 18.59], [-6.57, 6.25, 18.59], [-9.68, 5.23, 19.4], [-9.68, 1.43, 19.4], [-7.26, 7.13, 19.4], [-7.26, 3.33, 19.4], [-8.64, 7.13, 19.4], [-5.88, 3.33, 19.4], [-6.57, 0.41, 20.21], [-7.95, 4.21, 20.21], [-5.48, 5.53, 21.45], [-9.0, 1.65, 21.44], [-7.25, 0.75, 22.26], [-7.22, 4.59, 22.18], [-9.66, 2.6, 22.15], [-9.67, 6.45, 22.29], [-6.2, 2.62, 22.43], [-8.3, 6.46, 22.34], [-8.91, 3.5, 22.89], [-5.53, 7.32, 23.0], [-7.87, 0.93, 24.57], [-6.74, 4.95, 24.3], [-5.09, 3.63, 25.03], [-0.17, 7.59, 25.16], [-7.36, 5.35, 25.44], [-7.63, 1.65, 25.7], [-8.75, 5.45, 25.55], [-6.92, 1.19, 26.82], [-6.64, 5.63, 26.57], [-8.22, 2.86, 26.01], [-2.18, 0.12, 37.56], [-4.11, 2.69, 37.25], [-4.21, 0.26, 35.17], [-1.3, 6.59, 34.78], [-3.82, 2.26, 32.74], [-3.33, 6.7, 32.36], [-5.82, 2.38, 30.23], [-2.95, 1.13, 29.95], [-3.08, 6.29, 27.61], [-4.9, 1.62, 27.2], [-4.6, 5.82, 37.56], [-6.53, 0.79, 37.25], [-6.63, 5.96, 35.17], [-3.72, 4.69, 34.78], [-6.24, 0.36, 32.74], [-5.75, 4.8, 32.36], [-8.27, 0.46, 30.39], [-5.26, 6.85, 30.01], [-5.59, 4.57, 27.92], [-7.08, 7.12, 27.76], [-7.02, 3.92, 37.56], [-8.95, 6.49, 37.25], [-9.05, 4.06, 35.17], [-6.14, 2.79, 34.78], [-8.66, 6.06, 32.74], [-8.17, 2.9, 32.36], [-1.07, 6.15, 30.28], [-7.8, 4.97, 29.99], [-7.95, 2.58, 28.01], [-9.62, 5.41, 27.43], [-9.44, 2.02, 37.56], [-1.69, 4.59, 37.25], [-1.79, 2.16, 35.17], [-8.56, 0.89, 34.78], [-1.4, 4.16, 32.74], [-0.91, 1.0, 32.36], [-3.47, 4.3, 30.27], [-0.49, 3.03, 30.01], [-0.63, 0.62, 28.11], [-2.29, 3.23, 27.72]], "relaxed_positions_A": [[-3.19, 5.25, 7.24], [-1.65, 1.44, 7.24], [-4.9, 0.48, 8.12], [-4.79, 4.28, 8.12], [-2.36, 2.33, 7.96], [-2.48, 6.13, 7.96], [-3.76, 2.35, 7.93], [-1.09, 6.15, 7.93], [-1.72, 3.27, 8.79], [-3.13, 7.07, 8.8], [-0.7, 0.77, 10.14], [-4.15, 4.57, 10.14], [-2.4, 3.56, 10.87], [-2.44, 7.36, 10.87], [-4.84, 5.47, 10.91], [-4.84, 1.67, 10.91], [-1.38, 5.47, 10.87], [-3.46, 1.68, 10.87], [-4.16, 6.36, 11.7], [-0.68, 2.56, 11.7], [-3.11, 3.89, 12.91], [-1.73, 0.09, 12.91], [-4.84, 6.66, 13.72], [-4.84, 2.86, 13.72], [-2.42, 0.96, 13.72], [-2.42, 4.76, 13.72], [-3.8, 0.96, 13.72], [-1.04, 4.76, 13.72], [-1.73, 1.84, 14.53], [-3.11, 5.64, 14.53], [-0.69, 6.97, 15.75], [-4.15, 3.17, 15.75], [-2.42, 2.15, 16.56], [-2.42, 5.95, 16.56], [-4.84, 4.05, 16.56], [-4.84, 0.25, 16.56], [-1.38, 4.05, 16.56], [-3.46, 0.25, 16.56], [-4.15, 4.93, 17.37], [-0.69, 1.13, 17.37], [-3.11, 2.45, 18.59], [-1.73, 6.25, 18.59], [-4.84, 5.23, 19.4], [-4.84, 1.43, 19.4], [-2.42, 7.13, 19.4], [-2.42, 3.33, 19.4], [-3.8, 7.13, 19.4], [-1.04, 3.33, 19.4], [-1.73, 0.41, 20.21], [-3.11, 4.21, 20.21], [-0.68, 5.57, 21.43], [-4.16, 1.78, 21.43], [-2.41, 0.75, 22.24], [-2.42, 4.56, 22.21], [-4.82, 2.65, 22.26], [-4.84, 6.44, 22.2], [-1.35, 2.66, 22.15], [-3.46, 6.44, 22.25], [-4.14, 3.55, 23.04], [-0.68, 7.33, 23.05], [-3.12, 1.01, 24.21], [-1.73, 4.86, 24.22], [-0.01, 3.7, 24.85], [-4.79, 7.38, 25.07], [-2.26, 5.0, 25.47], [-2.45, 1.72, 25.17], [-3.49, 5.47, 25.79], [-1.13, 1.99, 24.93], [-1.43, 4.52, 26.5], [-3.05, 2.06, 26.35], [-8.03, 5.25, 7.24], [-6.49, 1.44, 7.24], [-0.06, 0.48, 8.12], [-9.63, 4.28, 8.12], [-7.2, 2.33, 7.96], [-7.32, 6.13, 7.96], [-8.6, 2.35, 7.93], [-5.92, 6.15, 7.93], [-6.55, 3.27, 8.79], [-7.97, 7.07, 8.8], [-5.54, 0.77, 10.14], [-8.98, 4.57, 10.14], [-7.24, 3.56, 10.87], [-7.28, 7.36, 10.87], [-0.0, 5.47, 10.91], [-9.68, 1.67, 10.91], [-6.22, 5.47, 10.87], [-8.3, 1.68, 10.87], [-9.0, 6.36, 11.7], [-5.52, 2.56, 11.7], [-7.95, 3.89, 12.91], [-6.57, 0.09, 12.91], [-9.68, 6.66, 13.72], [-9.68, 2.86, 13.72], [-7.26, 0.96, 13.72], [-7.26, 4.76, 13.72], [-8.64, 0.96, 13.72], [-5.88, 4.76, 13.72], [-6.57, 1.84, 14.53], [-7.95, 5.64, 14.53], [-5.53, 6.97, 15.75], [-8.99, 3.17, 15.75], [-7.26, 2.15, 16.56], [-7.26, 5.95, 16.56], [-9.68, 4.05, 16.56], [-9.68, 0.25, 16.56], [-6.22, 4.05, 16.56], [-8.3, 0.25, 16.56], [-8.99, 4.93, 17.37], [-5.53, 1.13, 17.37], [-7.95, 2.45, 18.59], [-6.57, 6.25, 18.59], [-9.68, 5.23, 19.4], [-9.68, 1.43, 19.4], [-7.26, 7.13, 19.4], [-7.26, 3.33, 19.4], [-8.64, 7.13, 19.4], [-5.88, 3.33, 19.4], [-6.57, 0.41, 20.21], [-7.95, 4.21, 20.21], [-5.51, 5.53, 21.41], [-8.97, 1.69, 21.42], [-7.27, 0.74, 22.33], [-7.22, 4.57, 22.24], [-9.66, 2.62, 22.15], [-9.68, 6.45, 22.25], [-6.2, 2.63, 22.37], [-8.3, 6.44, 22.28], [-8.94, 3.5, 22.92], [-5.53, 7.31, 22.99], [-7.85, 0.89, 24.51], [-6.68, 4.94, 24.29], [-5.07, 3.57, 25.07], [-0.19, 7.55, 25.18], [-7.3, 5.32, 25.46], [-7.59, 1.59, 25.66], [-8.68, 5.44, 25.57], [-6.9, 1.08, 26.76], [-6.55, 5.56, 26.58], [-8.19, 2.79, 25.98], [-2.21, 0.08, 37.63], [-4.14, 2.65, 37.31], [-4.25, 0.22, 35.24], [-1.34, 6.55, 34.85], [-3.85, 2.23, 32.81], [-3.37, 6.66, 32.43], [-5.89, 2.36, 30.29], [-3.0, 1.1, 30.0], [-3.24, 6.33, 27.77], [-4.86, 1.54, 27.28], [-4.63, 5.78, 37.63], [-6.56, 0.75, 37.31], [-6.67, 5.92, 35.24], [-3.76, 4.65, 34.85], [-6.27, 0.33, 32.81], [-5.79, 4.76, 32.43], [-8.3, 0.42, 30.42], [-5.33, 6.81, 30.08], [-5.62, 4.5, 28.02], [-7.11, 7.04, 27.78], [-7.05, 3.88, 37.63], [-8.98, 6.45, 37.31], [-9.09, 4.02, 35.24], [-6.18, 2.75, 34.85], [-8.69, 6.02, 32.81], [-8.2, 2.86, 32.43], [-1.11, 6.12, 30.31], [-7.82, 4.92, 30.04], [-7.94, 2.49, 27.98], [-9.63, 5.36, 27.52], [-9.47, 1.98, 37.63], [-1.72, 4.55, 37.31], [-1.83, 2.12, 35.24], [-8.6, 0.85, 34.85], [-1.43, 4.12, 32.81], [-0.95, 0.96, 32.43], [-3.5, 4.27, 30.31], [-0.5, 2.98, 30.05], [-0.7, 0.56, 28.16], [-2.33, 3.23, 27.74]], "largest_force_eV_per_A": 0.062}, "notes_on_the_results": {"warnings": ["The interface has rearranged, moving an atom of O in InBO₃ by 2.2 Å. The work includes that, and another search could end elsewhere."]}, "run_times": ["structure search with the learned potential PET-MAD and D3 (180 atoms): 837 s on 16 vCPUs (AMD EPYC).", "r²SCAN+rVV10 potentials and edges of a bulk crystal in our DFT code (10 atoms): 7 s on 16 vCPUs (Intel Xeon).", "HSE06 band edges of a bulk crystal in our DFT code (10 atoms): 9 s on 16 vCPUs (Intel Xeon).", "r²SCAN+rVV10 relaxation of a slab in our DFT code, 3 runs (40 to 180 atoms): 34 to 321 s each on 16 vCPUs (AMD EPYC, Intel Xeon).", "r²SCAN+rVV10 single point of a slab in our DFT code, 3 runs (40 to 180 atoms): 13 to 244 s each on 16 vCPUs (AMD EPYC)."]}